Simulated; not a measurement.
{"formula": "CmMnPO", "space_group": "P4/nmm", "property": "Bader charges", "method": {"name": "r²SCAN, with Bader's analysis of the density", "program": "our DFT code", "known_error": "In our tests on over 100 crystals, our DFT code's and VASP's mean charges of an element differed by 0.01 e in the median, and by about 0.3 e at most, in perchlorates, where our DFT code's match a calculation with all the electrons."}, "notes": ["A Bader charge is not an oxidation state: in a salt it's usually smaller, and in an alloy it also counts how the atoms share the space.", "Our own script averages the atoms' charges, and gives any maximum of the density on a bond between two like atoms of a non-metal or metalloid to those atoms.", "The values leave out spin–orbit coupling.", "The remaining notes are on the crystal's structure and ground state.", "Nearly all the compounds of Cm from which the hull is built are copies of like elements' compounds, so a missing competing phase is likelier than usual.", "r²SCAN can choose the wrong magnetic order, or give one to a crystal that really has none."], "caution": "The crystal's structure or ground state is in some doubt; see the notes after the results.", "values": {"mean_charges_e": {"Cm": 1.99, "Mn": 0.79, "P": -1.45, "O": -1.32}, "mean_basin_volumes_Å3": {"Cm": 18.1, "Mn": 12.4, "P": 24.9, "O": 12.1}}, "structure": {"origin_choice": 2, "cell": {"a": 3.956, "c": 8.631}, "sites": [["Cm", "2c", 0.25, 0.25, 0.3617], ["Mn", "2a", 0.75, 0.25, 0], ["P", "2c", 0.25, 0.25, 0.8378], ["O", "2b", 0.75, 0.25, 0.5]], "relaxed_in": "r²SCAN", "starting_structure": "a guess, made by putting other elements into another crystal's structure, with its cell estimated from like compounds, by learned potentials and a fit to DFT's volumes"}, "ground_state": {"method": "r²SCAN", "program": "our DFT code", "energy_above_hull_meV_per_atom": 0, "magnetic_order": "antiferromagnetic", "kind_of_order_is_decided_in_this_method": false}, "notes_on_the_results": {"notes": ["The remaining notes are on the crystal's structure and ground state.", "Without a U, the gap in r²SCAN of a compound with moments on an open d shell can be several times too narrow.", "Its orders lie further apart than couplings of spins could put them, mostly by their fillings of the 5f orbitals, so the order is in doubt."]}, "run_times": {"this_property": ["Our DFT code, r²SCAN single point with Bader charges (8 atoms, 294 k-points, spin-polarised): 97 s on 4 vCPUs (Intel Xeon)."]}}